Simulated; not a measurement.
{"formula": "Ga2AsS4", "space_group": "P4/nnc", "property": "dielectric response", "method": {"name": "r²SCAN perturbation theory, at 0 K", "program": "dft", "known_error": "In our tests against measurements, in r²SCAN, electronic permittivities of main-group and closed-shell compounds were typically 4% too high (65 crystals)."}, "notes": ["The indices and the reflectance, at normal incidence, hold well below the gap and above the vibrations, and the polarisability is by Clausius and Mossotti's relation. A single permittivity is a mean over directions, and the single index and the reflectance follow from the mean electronic permittivity. The principal indices are listed lowest first, and the birefringence is their spread.", "Tensors have x along a and y in the plane of a and b, and a Born tensor is that of the atom at its site's listed position, with a row for each direction of the field. An element's sites are numbered in the structure's order.", "The listed frequencies are harmonic, at Γ and transverse, with each degenerate set given once, and a negative one is imaginary. Stability away from Γ wasn't calculated.", "The remaining notes are on the crystal's structure and ground state.", "The gap in r²SCAN is typically 20 to 30% too narrow, by our tests."], "structure": {"origin_choice": 2, "cell": {"a": 7.228, "c": 12.093}, "sites": [["Ga", "4c", 0.25, 0.75, 0.75], ["Ga", "4d", 0.25, 0.75, 0], ["As", "4e", 0.25, 0.25, 0.138], ["S", "16k", 0.0745, 0.5886, 0.6264]], "relaxed_in": "r²SCAN", "starting_structure": "a guess, made by putting other elements into another crystal's structure, and relaxing or resizing it with learned potentials"}, "values": {"static_permittivity": null, "electronic_permittivity": 7.08, "ionic_permittivity": null, "refractive_index": 2.66, "principal_refractive_indices": [2.501, 2.737, 2.737], "birefringence": 0.235, "reflectance_below_the_gap": 0.206, "electronic_polarisability_Å3_per_formula_unit": 25.2, "static_permittivity_tensor": null, "electronic_permittivity_tensor": [[7.49, 0, 0], [0, 7.49, 0], [0, 0, 6.26]], "born_charges_e": [{"site": "Ga1", "mean": 2.61, "tensor": [[3.69, 0, 0], [0, 1.04, 0], [0, 0, 3.1]]}, {"site": "Ga2", "mean": 2.9, "tensor": [[2.46, -1.2, 0], [1.2, 2.46, 0], [0, 0, 3.78]]}, {"site": "As", "mean": 3.45, "tensor": [[5.09, 1.15, 0], [-1.15, 5.09, 0], [0, 0, 0.16]]}, {"site": "S", "mean": -2.24, "tensor": [[-3.9, -0.25, 0.23], [0.12, -1.06, -0.04], [0.17, 0, -1.76]]}], "infrared_active_frequencies_cm-1": [37, 50, 82, 108, 109, 119, 165, 169, 200, 239, 294, 301, 302, 330, 336, 398], "permittivity_that_each_adds": null, "other_optical_frequencies_cm-1": [-33, 34, 69, 90, 91, 98, 106, 121, 139, 145, 159, 160, 168, 177, 189, 194, 194, 199, 199, 202, 212, 216, 226, 230, 294, 298, 308, 309, 314, 315, 319, 319, 330, 342, 352, 354, 357, 377, 383, 384, 390, 407], "highest_polar_longitudinal_frequency_cm-1": 398}, "ground_state": {"method": "r²SCAN", "program": "dft", "energy_above_hull_meV_per_atom": 64, "magnetic_order": "none"}, "notes_on_the_results": {"notes": ["The static permittivity is too unsure to count as a result. A vibration at Γ is imaginary, at 33i cm⁻¹, so in r²SCAN the crystal would distort, unless zero-point motion or heat holds it. The ions' response holds only at a minimum. Moving the atoms along the vibration at 33i cm⁻¹ would lower the space group to C2/c or P2/c, or further, depending on how its components are combined. As calculated, the static permittivity would be 158 in the plane of a and b and 8.86 along c, with a mean of 109.", "The lowest optical vibration's kinetic energy is 64% As, 20% Ga and 16% S, and the highest one's 74% S and 26% Ga.", "By site, the lowest vibration's kinetic energy is 64% As, 17% Ga2 and 16% S.", "The structure's symmetry forbids piezoelectricity."]}, "run_times": {"this_property": ["r²SCAN DFPT Γ-point phonons, permittivity and Born charges with their ground state (28 atoms, 36 k-points, further k-points of its own for the field's response): 94 s on 16 vCPUs (Intel Xeon).", "r²SCAN DFPT Γ-point phonons with their ground state (28 atoms, 100 k-points): 3.0 min on 16 vCPUs (Intel Xeon).", "Together these used 74 vCPU-minutes."]}}